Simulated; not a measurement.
{"series": "Competing phases: perovskite ATiO₃ with 1 La for A and 1 Sc for Ti in 8 formula units, with its cations in a quasi-random order, stress-free", "what_changes": "A", "about": "These values are gathered from the members' own records, and the series may have further members that aren't given here. A pair of members is compared in the methods that have both. The methods disagree on it if two put it in opposite orders, each by more than any stated margin, and it's otherwise too close to tell if one is within that margin. Signs are counted likewise. A percentage is null where the mean size is within the margin. Agreement between methods doesn't show that they're right.", "quantities": [{"quantity": "its energy over the compounds into which it could split, in meV per formula unit", "methods_and_checks": ["DFT in VASP at 0 K, in small ordered cells, from structures that the learned potential PET-MAD proposed. Each functional has its own relaxations, but for HSE06, which is on the r²SCAN+rVV10 structures. For such cells it has no check against measurements. A doped cell is one arrangement in one shape of cell, either of which can decide the sign of a change."], "members": [{"member": "Ba", "r²SCAN+rVV10": -14.9, "PBEsol": -0.6, "LDA": -3.2, "HSE06": -12.9}, {"member": "Ca", "r²SCAN+rVV10": 30.5, "PBEsol": 23.7, "LDA": 30.4, "HSE06": 21.1}, {"member": "Sr", "r²SCAN+rVV10": 25.8, "PBEsol": 23.4, "LDA": 26.1, "HSE06": 25.5}], "agreement": {"margin": 1.5, "all methods": {"on_each_member's_sign": {"agree": 2, "disagree": 0, "too_close_to_tell": 1}, "on_each_pair's_order": {"agree": 2, "disagree": 1}}, "PBEsol against r²SCAN+rVV10": {"on_each_member's_sign": {"agree": 2, "disagree": 0, "too_close_to_tell": 1}, "on_each_pair's_order": {"agree": 2, "disagree": 0, "too_close_to_tell": 1}, "mean_difference": 1.7, "mean_absolute_difference_as_percent_of_the_mean_size": 33.0, "mean_absolute_difference_in_changes_between_members_as_percent_of_their_mean_size": 46.5}, "LDA against r²SCAN+rVV10": {"on_each_member's_sign": {"agree": 3, "disagree": 0}, "on_each_pair's_order": {"agree": 3, "disagree": 0}, "mean_difference": 3.97, "mean_absolute_difference_as_percent_of_the_mean_size": 17.0, "mean_absolute_difference_in_changes_between_members_as_percent_of_their_mean_size": 26.0}, "HSE06 against r²SCAN+rVV10": {"on_each_member's_sign": {"agree": 3, "disagree": 0}, "on_each_pair's_order": {"agree": 2, "disagree": 1}, "mean_difference": -2.57, "mean_absolute_difference_as_percent_of_the_mean_size": 16.4, "mean_absolute_difference_in_changes_between_members_as_percent_of_their_mean_size": 25.1}}}]}